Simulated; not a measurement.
{"material": "I4₁md TaAs(001) on Pnnm Bi₂O₂S(021)", "family": "metals on semiconductors and insulators", "design": {"substrate": "Bi2O2S", "film": "TaAs", "fit": 1}, "method": "One abrupt interface between two stoichiometric slabs in vacuum, at 0 K, with the film strained to the substrate. Indices are on the axes of each space group's standard setting. Each crystal was relaxed beforehand in r²SCAN+rVV10 in VASP. The learned potential PET-MAD ranked its faces and endings, and with D3 chose the arrangement, and but for magnetic metals and some other magnets set the film's thinning and inner displacements and each slab's far face, which DFT holds as they are. r²SCAN+rVV10 in our DFT code (PAW, 480 eV, dipole correction) relaxed up to 6 Å on each side of the interface, and the same atoms of each slab alone, for up to three pairs of endings. The values are those of the pair with the highest work of separation less the cost of its two cuts, which is the potential's less what the bare slabs gain in DFT. Band edges are those of the unstrained bulk crystals in HSE06, plus any spin–orbit shift, lined up by the atoms' potentials in each slab's middle, and followed to the interface along any field there. The spin–orbit shifts of Bi₂O₂S are HSE06's own, on that build. They're how far the whole zone's edges move, against the mean potential, when the coupling is turned on.", "check_against_measurements": {"summary": "The barriers were compared with published measurements on 249 pairs, whatever face was measured and with a pair's two barriers related by its measured gap, and were 0.45 eV off for electrons and 0.53 for holes (root mean square), with the largest misses on wide gaps. Their differences between two substrates under one metal beat predicting none, though for electrons only narrowly without the gaps of over 5 eV, but those between two metals on one substrate didn't: they were 0.44 eV off against 0.38, though 70% of those measured at 0.2 eV or more had the right sign. The works were compared with those of 62 pairs, mostly from liquid drops on ceramics or glass and then raised by 28% (the median by which the solid metals' calculated surface energies exceed their liquids' measured surface tensions), and were 0.76 J/m² too high on average, most of all on nitrides, SiC and diamond, and their differences were worse than predicting none (1.04 against 0.54 J/m²). The dipole is unchecked. Where two metals' barriers were calculated to differ by 0.65 eV or more, the measured difference was typically a third of that, so a ranking of metals is the calculation's, and may not hold in real contacts. The 25 electron barriers that were calculated at 0.6 eV or less, with 1.5 eV or more for holes, were 0.5 eV too low on average. About a fifth of the library was added after this comparison: most of its magnets, ordered alloys and semimetals, every crystal of over 24 atoms, and those with Pr, Nd or a noble gas. Eleven electron barriers with those metals, seven of them Cr's, were then 0.77 eV off, or 0.43 without Cr on BN, which was 2.2 eV too low. Three more were stopped unfinished.", "properties": {"electron barrier": {"bar": "missed, with an error in a change of substrate of 0.63 eV, against a bar of 0.40 and 1.31 for predicting no change", "least_change_taken_as_resolved": "0.65 eV"}, "hole barrier": {"bar": "missed, with an error in a change of substrate of 0.80 eV, against a bar of 0.40 and 1.71 for predicting no change", "least_change_taken_as_resolved": "0.8 eV"}}, "failed": {"a barrier's change between two metals on one substrate": "an error of 0.44 eV, against a bar of 0.40 and 0.38 for predicting no change", "work of separation": "an error in a change of 1.04 J/m², against a bar of 0.45 and 0.54 for predicting no change"}}, "known_limit": "Against measurements of liquid metals on crystals with a gap, this method's works of separation did worse than predicting no change. They are those of ideal, clean faces, and can be many times the measured ones, above all on diamond, SiC and nitrides.", "warnings": ["Nothing tests how far the two crystals would react in time, or whether this interface could be grown. Other faces, endings or oxygen contents can give very different values."], "caution": "Some of these results are doubtful; see the notes after them.", "substrate": {"formula": "Bi2O2S", "space_group": "Pnnm", "lattice_lengths_A": [3.871, 11.922, 3.836], "face": "(021)", "cells_in_the_ending": 1, "outer_planes_before_relaxing": "Bi, O₂S at 0.7 Å, Bi₂ at 1.5 Å, O₂S at 2.3 Å (the cut goes through a plane of Bi₂, and leaves it partly filled, with Bi)", "on_the_relaxed_bare_face": "each element's outermost atom lies at a depth of 0.0 Å for Bi, 0.4 Å for O and 0.6 Å for S", "hse06_gap_eV": 1.23, "r2scan_rvv10_gap_without_spin_orbit_coupling_eV": 1.17, "spin_orbit_coupling_included": true, "bare_ionisation_energy_eV": 5.45, "bare_electron_affinity_eV": 4.22}, "film": {"formula": "TaAs", "space_group": "I4_1md", "lattice_lengths_A": [3.437, 3.437, 11.67], "face": "(001)", "cells_in_the_ending": 1, "outer_planes_before_relaxing": "Ta, As at 1.0 Å, Ta at 2.9 Å", "on_the_relaxed_bare_face": null, "note": "The lattice lengths are the unstrained crystal's, and the bare levels the strained film's.", "bare_work_function_eV": null}, "fit": "9 cells of TaAs(001) on 2 of Bi₂O₂S(021), with [2-10] along [100], in 109.7 Å² and 212 atoms; the film is strained by +4.6% and −1.3% in the plane and −1.1% along its normal", "values": {"electron_barrier_eV": null, "hole_barrier_eV": null, "work_of_separation_J_per_m2": null, "shortest_distance_across_A": null, "interface_dipole_eV": null}, "standard_errors": {"electron_barrier_eV": null, "hole_barrier_eV": null, "interface_dipole_eV": null}, "definitions": {"electron_barrier_eV": "The substrate's conduction edge less the Fermi level.", "hole_barrier_eV": "The Fermi level less the substrate's valence edge.", "work_of_separation_J_per_m2": "The energy to part the interface into two relaxed slabs, with the film still strained.", "shortest_distance_across_A": "The shortest distance between an atom of the substrate and one of the film.", "interface_dipole_eV": "How far joining raises the film's levels against the substrate's, from where a common vacuum level puts them.", "standard_errors": "Rough allowances for tied endings, a field in a slab, charge in r²SCAN's bands or a semimetal's gap on the k-mesh. They aren't statistical, and leave out the method's own error."}, "search": ["Bi₂O₂S ends, before relaxing and in one cell of its face, in Bi, O₂S at 0.7 Å, Bi₂ at 1.5 Å, O₂S at 2.3 Å (the cut goes through a plane of Bi₂, and leaves it partly filled, with Bi)", "TaAs ends, before relaxing and in one cell of its face, in Ta, As at 1.0 Å, Ta at 2.9 Å"], "other_endings": [], "bonding": null, "structure": {"cell_A": [[-7.741, 0.0, 0.0], [-3.871, -14.176, 0.0], [0.0, 0.0, 48.0]], "symbols": "Bi O S O Bi Bi O S O Bi Bi O S O Bi Bi O S O Bi Bi O S O Bi Bi O S O Bi Bi O S O Bi Bi O S O Bi Bi O S O Bi Bi O S O Bi Bi O S O Bi Bi O S O Bi Bi O S O Bi Bi O S O Bi Bi O S O Bi Bi O S O Bi Bi O S O Bi Bi O S O Bi Bi O S O Bi Bi O S O Bi Bi O S O Bi Bi O S O Bi Bi O S O Bi Bi O S O Bi Bi O S O Bi Bi O S O Bi Bi O S O Bi Bi O S O Bi As Ta As Ta As Ta As Ta As Ta As Ta As Ta As Ta As Ta As Ta As Ta As Ta As Ta As Ta As Ta As Ta As Ta As Ta As Ta As Ta As Ta As Ta As Ta As Ta As Ta As Ta As Ta As Ta As Ta As Ta As Ta As Ta As Ta As Ta As Ta As Ta", "substrate_atoms": 140, "positions_from_the_learned_potential_A": [[-7.71, -8.49, 7.11], [-5.61, -9.76, 7.52], [-5.57, -6.52, 7.75], [-6.05, -2.79, 7.82], [-4.36, -3.85, 8.53], [-6.05, -0.73, 8.72], [-4.09, -1.71, 9.34], [-7.7, -12.39, 9.42], [-7.56, -8.88, 9.22], [-5.59, -10.18, 9.62], [-7.47, -6.89, 10.31], [-5.57, -7.88, 10.99], [-5.66, -4.3, 10.89], [-6.02, -0.78, 10.91], [-4.16, -1.76, 11.68], [-6.24, -12.68, 11.89], [-4.09, -13.91, 12.57], [-7.74, -10.38, 12.58], [-7.52, -6.84, 12.58], [-5.49, -7.9, 13.27], [-7.43, -4.73, 13.5], [-5.58, -5.79, 14.19], [-5.81, -2.25, 14.19], [-6.03, -12.89, 14.2], [-4.18, -13.95, 14.88], [-6.12, -10.78, 15.12], [-4.09, -11.84, 15.8], [-7.74, -8.3, 15.8], [-7.52, -4.77, 15.81], [-5.49, -5.83, 16.49], [-7.43, -2.65, 16.73], [-5.58, -3.71, 17.41], [-5.81, -0.18, 17.42], [-6.03, -10.82, 17.42], [-4.18, -11.88, 18.11], [-6.12, -8.7, 18.34], [-4.09, -9.76, 19.02], [-7.74, -6.23, 19.03], [-7.52, -2.69, 19.04], [-5.49, -3.75, 19.72], [-7.43, -0.57, 19.95], [-5.58, -1.64, 20.64], [-5.81, -12.28, 20.64], [-6.03, -8.74, 20.65], [-4.18, -9.8, 21.33], [-6.12, -6.62, 21.57], [-4.09, -7.69, 22.25], [-7.74, -4.15, 22.26], [-7.52, -0.62, 22.26], [-5.49, -1.68, 22.94], [-7.43, -12.68, 23.18], [-5.6, -13.74, 23.9], [-5.88, -10.24, 23.87], [-6.01, -6.64, 23.88], [-4.12, -7.73, 24.49], [-6.03, -4.53, 25.03], [-4.11, -5.76, 25.49], [-7.5, -1.85, 25.42], [-7.51, -12.74, 25.45], [-5.6, -13.76, 26.16], [-7.44, -10.69, 26.3], [-5.85, -11.73, 27.3], [-6.16, -8.07, 27.27], [-5.46, -4.33, 27.24], [-4.05, -6.15, 27.76], [-4.69, -2.54, 28.08], [-4.31, -4.68, 29.98], [-7.12, -13.84, 29.43], [-8.55, -10.62, 30.16], [-5.0, -10.9, 29.25], [-3.84, -8.49, 7.11], [-9.48, -9.76, 7.52], [-9.45, -6.52, 7.75], [-2.17, -2.79, 7.82], [-8.23, -3.85, 8.53], [-2.18, -0.73, 8.72], [-7.97, -1.71, 9.34], [-3.83, -12.39, 9.42], [-3.69, -8.88, 9.22], [-9.46, -10.18, 9.62], [-3.6, -6.89, 10.31], [-9.45, -7.88, 10.99], [-1.79, -4.3, 10.89], [-2.15, -0.78, 10.91], [-8.03, -1.76, 11.68], [-10.11, -12.68, 11.89], [-7.96, -13.91, 12.57], [-3.87, -10.38, 12.58], [-3.65, -6.84, 12.58], [-9.36, -7.9, 13.27], [-3.56, -4.73, 13.5], [-1.71, -5.79, 14.19], [-1.94, -2.25, 14.19], [-9.9, -12.89, 14.2], [-8.06, -13.95, 14.88], [-9.99, -10.78, 15.12], [-7.96, -11.84, 15.8], [-3.87, -8.3, 15.8], [-3.65, -4.77, 15.81], [-1.62, -5.83, 16.49], [-3.56, -2.65, 16.73], [-1.71, -3.71, 17.41], [-1.94, -0.18, 17.42], [-9.9, -10.82, 17.42], [-8.06, -11.88, 18.11], [-9.99, -8.7, 18.34], [-7.96, -9.76, 19.02], [-3.87, -6.23, 19.03], [-3.65, -2.69, 19.04], [-1.62, -3.75, 19.72], [-3.56, -0.57, 19.95], [-1.71, -1.64, 20.64], [-9.68, -12.28, 20.64], [-9.9, -8.74, 20.65], [-8.06, -9.8, 21.33], [-2.25, -6.62, 21.57], [-7.96, -7.69, 22.25], [-3.87, -4.15, 22.26], [-3.65, -0.62, 22.26], [-1.62, -1.68, 22.94], [-3.56, -12.68, 23.18], [-9.46, -13.72, 23.81], [-9.75, -10.29, 23.98], [-2.16, -6.65, 23.9], [-7.94, -7.6, 24.65], [-2.16, -4.66, 25.05], [-7.9, -5.56, 25.49], [-3.74, -1.87, 25.61], [-3.68, -12.73, 25.52], [-9.58, -14.04, 25.98], [-3.24, -10.5, 26.38], [-9.33, -11.52, 27.19], [-9.89, -8.08, 26.86], [-2.36, -4.82, 27.24], [-7.82, -6.44, 28.66], [-1.58, -3.19, 28.57], [-6.7, -3.4, 29.88], [-0.42, -0.56, 29.44], [-3.64, -7.82, 29.63], [-9.76, -13.24, 29.1], [-6.85, -13.88, 40.89], [-9.21, -13.09, 39.92], [-5.34, -13.09, 37.96], [-7.7, -12.31, 37.03], [-6.2, -11.52, 35.06], [-8.56, -10.71, 34.08], [-7.64, -12.32, 32.27], [-9.99, -11.43, 31.34], [-8.57, -10.73, 40.89], [-3.19, -9.94, 39.92], [-7.06, -9.94, 37.96], [-9.42, -9.16, 37.03], [-7.9, -8.35, 35.05], [-2.54, -7.56, 34.18], [-9.41, -9.01, 32.24], [-4.0, -8.4, 31.26], [-3.84, -12.3, 40.89], [-6.2, -11.52, 39.92], [-10.07, -11.52, 37.96], [-4.69, -10.73, 37.03], [-3.2, -9.93, 35.06], [-5.58, -9.16, 34.1], [-4.69, -10.81, 32.21], [-7.1, -9.99, 31.27], [-2.55, -7.58, 40.89], [-4.91, -6.79, 39.92], [-8.78, -6.79, 37.96], [-3.4, -6.01, 37.03], [-1.9, -5.2, 35.07], [-4.27, -4.44, 34.07], [-3.37, -6.08, 32.23], [-5.98, -4.85, 30.93], [-5.56, -9.15, 40.89], [-7.92, -8.37, 39.92], [-4.05, -8.37, 37.96], [-6.41, -7.58, 37.03], [-4.94, -6.79, 35.04], [-7.28, -6.01, 34.04], [-6.33, -7.55, 32.04], [-8.67, -6.7, 31.38], [-4.27, -4.43, 40.89], [-6.63, -3.64, 39.92], [-2.76, -3.64, 37.96], [-5.12, -2.85, 37.03], [-3.62, -2.08, 35.07], [-5.99, -1.27, 34.15], [-5.1, -2.76, 32.25], [-7.44, -2.05, 31.29], [-7.28, -6.0, 40.89], [-1.9, -5.22, 39.92], [-5.77, -5.22, 37.96], [-8.13, -4.43, 37.03], [-6.63, -3.66, 35.05], [-1.26, -2.83, 34.14], [-8.28, -4.35, 32.22], [-2.9, -3.76, 31.17], [-5.99, -1.28, 40.89], [-0.61, -0.49, 39.92], [-4.48, -0.49, 37.96], [-10.71, -13.88, 37.03], [-9.2, -13.08, 35.07], [-3.83, -12.31, 34.14], [-10.69, -13.84, 32.24], [-5.33, -13.2, 31.18], [-1.26, -2.85, 40.89], [-3.62, -2.07, 39.92], [-7.49, -2.07, 37.96], [-2.11, -1.28, 37.03], [-0.61, -0.48, 35.07], [-6.83, -13.91, 34.11], [-2.12, -1.38, 32.16], [-4.44, -0.43, 31.39]], "relaxed_positions_A": [[-7.71, -8.49, 7.11], [-5.61, -9.76, 7.52], [-5.57, -6.52, 7.75], [-6.05, -2.79, 7.82], [-4.36, -3.85, 8.53], [-6.05, -0.73, 8.72], [-4.09, -1.71, 9.34], [-7.7, -12.39, 9.42], [-7.56, -8.88, 9.22], [-5.59, -10.18, 9.62], [-7.47, -6.89, 10.31], [-5.57, -7.88, 10.99], [-5.66, -4.3, 10.89], [-6.02, -0.78, 10.91], [-4.16, -1.76, 11.68], [-6.24, -12.68, 11.89], [-4.09, -13.91, 12.57], [-7.74, -10.38, 12.58], [-7.52, -6.84, 12.58], [-5.49, -7.9, 13.27], [-7.43, -4.73, 13.5], [-5.58, -5.79, 14.19], [-5.81, -2.25, 14.19], [-6.03, -12.89, 14.2], [-4.18, -13.95, 14.88], [-6.12, -10.78, 15.12], [-4.09, -11.84, 15.8], [-7.74, -8.3, 15.8], [-7.52, -4.77, 15.81], [-5.49, -5.83, 16.49], [-7.43, -2.65, 16.73], [-5.58, -3.71, 17.41], [-5.81, -0.18, 17.42], [-6.03, -10.82, 17.42], [-4.18, -11.88, 18.11], [-6.12, -8.7, 18.34], [-4.09, -9.76, 19.02], [-7.74, -6.23, 19.03], [-7.52, -2.69, 19.04], [-5.49, -3.75, 19.72], [-7.43, -0.57, 19.95], [-5.58, -1.64, 20.64], [-5.81, -12.28, 20.64], [-6.03, -8.74, 20.65], [-4.18, -9.8, 21.33], [-6.12, -6.62, 21.57], [-4.09, -7.69, 22.25], [-7.74, -4.15, 22.26], [-7.52, -0.62, 22.26], [-5.49, -1.68, 22.94], [-7.43, -12.68, 23.18], [-5.6, -13.76, 23.91], [-5.88, -10.28, 23.87], [-6.04, -6.63, 23.88], [-4.22, -7.74, 24.52], [-6.21, -4.5, 25.09], [-4.04, -5.76, 25.55], [-7.52, -1.87, 25.44], [-7.48, -12.75, 25.46], [-5.55, -13.83, 26.16], [-7.38, -10.75, 26.34], [-5.82, -11.8, 27.36], [-5.84, -8.13, 26.82], [-5.75, -4.43, 27.23], [-4.03, -6.47, 27.79], [-4.46, -2.97, 27.91], [-4.22, -4.23, 30.14], [-7.05, -13.97, 29.61], [-8.54, -10.63, 30.26], [-5.01, -10.97, 29.36], [-3.84, -8.49, 7.11], [-9.48, -9.76, 7.52], [-9.45, -6.52, 7.75], [-2.17, -2.79, 7.82], [-8.23, -3.85, 8.53], [-2.18, -0.73, 8.72], [-7.97, -1.71, 9.34], [-3.83, -12.39, 9.42], [-3.69, -8.88, 9.22], [-9.46, -10.18, 9.62], [-3.6, -6.89, 10.31], [-9.45, -7.88, 10.99], [-1.79, -4.3, 10.89], [-2.15, -0.78, 10.91], [-8.03, -1.76, 11.68], [-10.11, -12.68, 11.89], [-7.96, -13.91, 12.57], [-3.87, -10.38, 12.58], [-3.65, -6.84, 12.58], [-9.36, -7.9, 13.27], [-3.56, -4.73, 13.5], [-1.71, -5.79, 14.19], [-1.94, -2.25, 14.19], [-9.9, -12.89, 14.2], [-8.06, -13.95, 14.88], [-9.99, -10.78, 15.12], [-7.96, -11.84, 15.8], [-3.87, -8.3, 15.8], [-3.65, -4.77, 15.81], [-1.62, -5.83, 16.49], [-3.56, -2.65, 16.73], [-1.71, -3.71, 17.41], [-1.94, -0.18, 17.42], [-9.9, -10.82, 17.42], [-8.06, -11.88, 18.11], [-9.99, -8.7, 18.34], [-7.96, -9.76, 19.02], [-3.87, -6.23, 19.03], [-3.65, -2.69, 19.04], [-1.62, -3.75, 19.72], [-3.56, -0.57, 19.95], [-1.71, -1.64, 20.64], [-9.68, -12.28, 20.64], [-9.9, -8.74, 20.65], [-8.06, -9.8, 21.33], [-2.25, -6.62, 21.57], [-7.96, -7.69, 22.25], [-3.87, -4.15, 22.26], [-3.65, -0.62, 22.26], [-1.62, -1.68, 22.94], [-3.56, -12.68, 23.18], [-9.46, -13.71, 23.84], [-9.74, -10.29, 23.99], [-2.13, -6.59, 23.84], [-8.0, -7.57, 24.64], [-2.28, -4.64, 24.89], [-8.04, -5.54, 25.56], [-3.79, -1.87, 25.5], [-3.69, -12.74, 25.54], [-9.52, -13.9, 26.04], [-3.26, -10.52, 26.41], [-9.33, -11.61, 27.09], [-9.81, -8.07, 26.94], [-2.81, -4.27, 27.49], [-7.23, -6.7, 29.29], [-1.08, -4.09, 28.98], [-6.7, -3.36, 30.07], [-0.46, -0.58, 29.57], [-3.94, -7.98, 29.62], [-9.77, -13.46, 29.3], [-6.85, -13.78, 41.09], [-9.21, -13.0, 40.13], [-5.34, -12.99, 38.17], [-7.7, -12.21, 37.23], [-6.2, -11.43, 35.26], [-8.56, -10.62, 34.26], [-7.62, -12.24, 32.47], [-9.98, -11.43, 31.45], [-8.57, -10.63, 41.09], [-3.19, -9.84, 40.13], [-7.06, -9.84, 38.17], [-9.42, -9.06, 37.23], [-7.91, -8.27, 35.25], [-2.53, -7.47, 34.34], [-9.46, -8.93, 32.37], [-4.04, -8.28, 31.37], [-3.83, -12.21, 41.09], [-6.2, -11.42, 40.13], [-10.07, -11.42, 38.17], [-4.69, -10.63, 37.23], [-3.19, -9.85, 35.25], [-5.57, -9.07, 34.28], [-4.67, -10.7, 32.34], [-7.14, -9.95, 31.4], [-2.54, -7.48, 41.09], [-4.91, -6.69, 40.13], [-8.78, -6.69, 38.17], [-3.4, -5.91, 37.23], [-1.88, -5.12, 35.27], [-4.26, -4.36, 34.3], [-3.49, -6.0, 32.4], [-5.84, -4.8, 31.25], [-5.56, -9.06, 41.09], [-7.92, -8.27, 40.13], [-4.05, -8.27, 38.17], [-6.41, -7.48, 37.23], [-4.91, -6.72, 35.26], [-7.24, -5.93, 34.25], [-6.41, -7.51, 32.28], [-8.84, -6.55, 31.58], [-4.26, -4.33, 41.09], [-6.63, -3.54, 40.13], [-2.76, -3.54, 38.17], [-5.12, -2.76, 37.23], [-3.61, -1.98, 35.28], [-5.98, -1.17, 34.37], [-5.07, -2.64, 32.5], [-7.37, -2.02, 31.4], [-7.28, -5.91, 41.09], [-1.9, -5.12, 40.13], [-5.77, -5.12, 38.17], [-8.13, -4.33, 37.23], [-6.62, -3.57, 35.27], [-1.24, -2.75, 34.35], [-8.14, -4.28, 32.47], [-2.82, -3.74, 31.44], [-5.99, -1.18, 41.09], [-0.61, -0.39, 40.13], [-4.48, -0.39, 38.17], [-10.71, -13.78, 37.23], [-9.2, -12.97, 35.27], [-3.83, -12.21, 34.31], [-10.71, -13.77, 32.44], [-5.32, -13.15, 31.35], [-1.25, -2.76, 41.09], [-3.62, -1.97, 40.13], [-7.49, -1.97, 38.17], [-2.11, -1.18, 37.23], [-0.61, -0.39, 35.28], [-6.83, -13.82, 34.31], [-2.07, -1.32, 32.36], [-4.41, -0.32, 31.57]], "largest_force_eV_per_A": 0.033}, "notes_on_the_results": {"warnings": ["Bi₂O₂S's bare levels, and so the dipole, are those of its partly filled plane, and may be far from a real surface's. So may the line-up, where the crystals hardly bond.", "TaAs has few states at its Fermi level, which its faces, strain or doping can therefore move, and it's calculated without spin–orbit coupling.", "The joined cell has rearranged, moving an atom of O in Bi₂O₂S by 2.8 Å, and another search could end elsewhere.", "The crystals have begun to react or mix, and the values include that. These atoms have lost at least half of their shortest bonds to their own crystal, and are bonded to the other: 4 O of Bi₂O₂S (from Bi to Ta) and 3 Bi of Bi₂O₂S (from O to Ta).", "Alone, the slab of TaAs has rearranged, moving an atom of As by 2.1 Å. Its bare levels are that slab's, and the work is measured against it.", "The comparison with measurements had no search of the whole zone, and took every spin–orbit shift from r²SCAN, so it doesn't test how the edges of Bi₂O₂S are found here."], "why_null": "Values of on_the_relaxed_bare_face, bare_work_function_eV, electron_barrier_eV, hole_barrier_eV, work_of_separation_J_per_m2, shortest_distance_across_A, interface_dipole_eV and bonding that aren't known to be sound are left out."}, "run_times": ["structure search with the learned potential PET-MAD and D3 (212 atoms): 719 s on 16 vCPUs (AMD EPYC).", "r²SCAN+rVV10 potentials and edges of a bulk crystal in our DFT code (10 atoms): 5 s on 16 vCPUs (AMD EPYC).", "HSE06 band edges of a bulk crystal in our DFT code (10 atoms): 12 s on 16 vCPUs (AMD EPYC).", "r²SCAN+rVV10 relaxation of a slab in our DFT code, 3 runs (72 to 212 atoms): 181 to 1,563 s each on 16 vCPUs (AMD EPYC).", "r²SCAN+rVV10 single point of a slab in our DFT code (212 atoms): 380 s on 60 vCPUs (AMD EPYC).", "r²SCAN+rVV10 single point of a slab in our DFT code, 2 runs (72 to 140 atoms): 111 to 244 s each on 16 vCPUs (AMD EPYC).", "HSE06 band edges of Bi₂O₂S, at listed points and over the zone, in our DFT code (10 atoms): 16 s on 16 vCPUs (AMD EPYC).", "HSE06 band edges of Bi₂O₂S over the zone, without and with spin–orbit coupling, each started from r²SCAN, in our DFT code (10 atoms): 203 s on 16 vCPUs (Intel Xeon)."]}